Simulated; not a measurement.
{"formula": "VW2Mo2", "space_group": "R-3m", "property": "orbital make-up of the electronic states", "method": {"name": "r²SCAN, with Löwdin's projections of the states", "program": "our DFT code", "known_error": "In our tests on 61 crystals, our DFT code and VASP agreed within 0.05 eV on a centre and 1 point on a share nine times in ten, but another choice of orbitals often changes a share by 10 to 60% of itself, and typically moves a centre by 0.1 eV, or by 0.3 for an early metal's d and 0.7 for a metal's p."}, "notes": ["Our DFT code projects the states on free atoms' orbitals, made orthogonal by Löwdin's method, and our own script averages over energy, so counts and shares are approximate.", "A shell's centre is the mean energy of the middle 80% of its filled states, over all its element's atoms, and its marks are the means around their 10% and 90% points. Its count includes its share of the bonds, so a formally empty shell has one too.", "Energies are from the Fermi level, and states are counted down to −17 eV. A shell may have gaps between its marks, so its centre is a mean and needn't be a level. Weight in a distant band can pull a mark far out, and the centre too.", "Densities of states are of both spins, and are converged to about 5%, except beside narrow peaks and in dips. Those at the Fermi level are averaged over about 0.1 eV, so beside a steep edge they take in its tail.", "The rest of the states lies in shells that aren't named, such as most elements' outer s, or in no orbital, as between the atoms. Most metals' empty p shells aren't projected on, so their neighbours' counts and shares take in part of that weight.", "These states are calculated without spin–orbit coupling, which would split W 5d."], "caution": "The crystal's structure or ground state is in some doubt; see the notes after the results.", "values": {"filled_shells": {"V 3d": {"electrons_per_atom": 3.8, "centre_eV": -1.91, "lower_mark_eV": -4.1, "upper_mark_eV": -0.6}, "W 5d": {"electrons_per_atom": 4.9, "centre_eV": -2.86, "lower_mark_eV": -4.7, "upper_mark_eV": -1.1}, "Mo 4d": {"electrons_per_atom": 5.3, "centre_eV": -2.71, "lower_mark_eV": -4.7, "upper_mark_eV": -1.0}}, "states_at_the_fermi_level_per_eV_per_atom": 0.44, "mean_states_per_eV_per_atom_in_ranges_from_the_fermi_level": {"−1.5 to 0 eV": 0.88, "−0.3 to 0 eV": 0.45, "0 to 0.3 eV": 0.44, "0 to 1.5 eV": 0.73}, "shares_at_the_fermi_level_percent": {"Mo 4d": 28, "V 3d": 27, "W 5d": 26, "the rest": 19}, "states_at_the_fermi_level_per_eV_per_atom_of_its_element": {"V 3d": 0.59, "W 5d": 0.29, "Mo 4d": 0.31}}, "structure": {"cell": {"a": 4.418, "c": 13.554}, "sites": [["V", "3a", 0, 0, 0], ["W", "6c", 0, 0, 0.2013], ["Mo", "6c", 0, 0, 0.3998]], "relaxed_in": "r²SCAN", "starting_structure": "a guess, made by putting other elements into another crystal's structure, and relaxing or resizing it with learned potentials"}, "ground_state": {"method": "r²SCAN", "program": "our DFT code", "energy_above_hull_meV_per_atom": 0, "magnetic_order": "none"}, "notes_on_the_results": {"notes": ["Within 1.5 eV of the Fermi level the density of states, per eV and atom and averaged over about 0.1 eV, is highest (1.66) at the lower end of that range. Within 1.5 eV of the Fermi level it is lowest (0.44) at +0.15 eV.", "The remaining notes are on the crystal's structure and ground state.", "Learned potentials relaxed some other structures of this formula and put them higher, and DFT didn't calculate them, so one may still be lower."]}, "run_times": {"this_property": ["Our DFT code, r²SCAN single point with density of states (5 atoms, 10×10×10 k-mesh, 18×18×18 k-mesh for the density of states): 13 s on 16 vCPUs (AMD EPYC)."]}}